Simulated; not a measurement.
{"material": "I4₁/amd YSi₂(001) on Cmcm AgCuS(010)", "family": "metals on semiconductors and insulators", "design": {"substrate": "AgCuS", "film": "YSi2", "fit": 1}, "method": "One abrupt interface between two stoichiometric slabs in vacuum, at 0 K, with the film strained to the substrate. Indices are on the axes of each space group's standard setting. Each crystal was relaxed beforehand in r²SCAN+rVV10 in VASP. The learned potential PET-MAD ranked its faces and endings, and with D3 chose the arrangement, and but for magnetic metals and some other magnets set the film's thinning and inner displacements and each slab's far face, which DFT holds as they are. r²SCAN+rVV10 in our DFT code (PAW, 480 eV, dipole correction) relaxed up to 6 Å on each side of the interface, and the same atoms of each slab alone, for up to three pairs of endings. The values are those of the pair with the highest work of separation less the cost of its two cuts, which is the potential's less what the bare slabs gain in DFT. Band edges are those of the unstrained bulk crystals in HSE06, plus any spin–orbit shift from r²SCAN in VASP, lined up by the atoms' potentials in each slab's middle, and followed to the interface along any field there.", "check_against_measurements": {"summary": "The barriers were compared with published measurements on 249 pairs, whatever face was measured and with a pair's two barriers related by its measured gap, and were 0.45 eV off for electrons and 0.53 for holes (root mean square), with the largest misses on wide gaps. Their differences between two substrates under one metal beat predicting none, though for electrons only narrowly without the gaps of over 5 eV, but those between two metals on one substrate didn't: they were 0.44 eV off against 0.38, though 70% of those measured at 0.2 eV or more had the right sign. The works were compared with those of 62 pairs, mostly from liquid drops on ceramics or glass and then raised by 28% (the median by which the solid metals' calculated surface energies exceed their liquids' measured surface tensions), and were 0.76 J/m² too high on average, most of all on nitrides, SiC and diamond, and their differences were worse than predicting none (1.04 against 0.54 J/m²). The dipole is unchecked. Where two metals' barriers were calculated to differ by 0.65 eV or more, the measured difference was typically a third of that, so a ranking of metals is the calculation's, and may not hold in real contacts. The 25 electron barriers that were calculated at 0.6 eV or less, with 1.5 eV or more for holes, were 0.5 eV too low on average. About a fifth of the library was added after this comparison: most of its magnets, ordered alloys and semimetals, every crystal of over 24 atoms, and those with Pr, Nd or a noble gas. Eleven electron barriers with those metals, seven of them Cr's, were then 0.77 eV off, or 0.43 without Cr on BN, which was 2.2 eV too low. Three more were stopped unfinished.", "properties": {"electron barrier": {"bar": "missed, with an error in a change of substrate of 0.63 eV, against a bar of 0.40 and 1.31 for predicting no change", "least_change_taken_as_resolved": "0.65 eV"}, "hole barrier": {"bar": "missed, with an error in a change of substrate of 0.80 eV, against a bar of 0.40 and 1.71 for predicting no change", "least_change_taken_as_resolved": "0.8 eV"}}, "failed": {"a barrier's change between two metals on one substrate": "an error of 0.44 eV, against a bar of 0.40 and 0.38 for predicting no change", "work of separation": "an error in a change of 1.04 J/m², against a bar of 0.45 and 0.54 for predicting no change"}}, "known_limit": "Against measurements of liquid metals on crystals with a gap, this method's works of separation did worse than predicting no change. They are those of ideal, clean faces, and can be many times the measured ones, above all on diamond, SiC and nitrides.", "warnings": ["Nothing tests how far the two crystals would react in time, or whether this interface could be grown. Other faces, endings or oxygen contents can give very different values."], "caution": "Some of these results are doubtful; see the notes after them.", "substrate": {"formula": "AgCuS", "space_group": "Cmcm", "lattice_lengths_A": [3.934, 6.718, 8.112], "face": "(010)", "cells_in_the_ending": 1, "outer_planes_before_relaxing": "S, Ag₂Cu at 1.3 Å, Cu at 1.6 Å, S at 2.7 Å", "on_the_relaxed_bare_face": "each element's outermost atom lies at a depth of 0.0 Å for S, 1.0 Å for Cu and 1.2 Å for Ag", "hse06_gap_eV": 1.13, "r2scan_rvv10_gap_without_spin_orbit_coupling_eV": 0.47, "spin_orbit_coupling_included": true, "bare_ionisation_energy_eV": 5.99, "bare_electron_affinity_eV": 4.86}, "film": {"formula": "YSi2", "space_group": "I4_1/amd", "lattice_lengths_A": [3.953, 3.953, 14.593], "face": "(001)", "cells_in_the_ending": 1, "outer_planes_before_relaxing": "Si, Y at 1.2 Å, Si at 2.4 Å", "on_the_relaxed_bare_face": "each element's outermost atom lies at a depth of 0.0 Å for Si and 1.1 Å for Y", "note": "The lattice lengths are the unstrained crystal's, and the bare levels the strained film's.", "bare_work_function_eV": 4.54}, "fit": "2 cells of YSi₂(001) on 1 of AgCuS(010), with [010] along [100], in 31.9 Å² and 66 atoms; the film is strained by +2.6% and −0.5% in the plane and −1.5% along its normal", "values": {"electron_barrier_eV": 0.5, "hole_barrier_eV": 0.63, "work_of_separation_J_per_m2": 1.37, "shortest_distance_across_A": 2.41, "interface_dipole_eV": -0.82}, "standard_errors": {"electron_barrier_eV": 0.2, "hole_barrier_eV": 0.2, "interface_dipole_eV": 0.2}, "definitions": {"electron_barrier_eV": "The substrate's conduction edge less the Fermi level.", "hole_barrier_eV": "The Fermi level less the substrate's valence edge.", "work_of_separation_J_per_m2": "The energy to part the interface into two relaxed slabs, with the film still strained.", "shortest_distance_across_A": "The shortest distance between an atom of the substrate and one of the film.", "interface_dipole_eV": "How far joining raises the film's levels against the substrate's, from where a common vacuum level puts them.", "standard_errors": "Rough allowances for tied endings, a field in a slab, charge in r²SCAN's bands or a semimetal's gap on the k-mesh. They aren't statistical, and leave out the method's own error."}, "search": ["the learned potential PET-MAD, with D3's dispersion, relaxed 32 placings, and has a work of separation of 1.45 J/m² for this one", "AgCuS ends, before relaxing and in one cell of its face, in S, Ag₂Cu at 1.3 Å, Cu at 1.6 Å, S at 2.7 Å", "YSi₂ ends, before relaxing and in one cell of its face, in Si, Y at 1.2 Å, Si at 2.4 Å"], "other_endings": [], "bonding": "shortest distance across 2.41 Å (Si–Cu, the film's atom first); contacts within 1.17 times their covalent radii and 0.7 Å of both atoms' shortest: Si–Cu 3.1 per nm² at 2.41 Å, Si–Ag 12.5 per nm² at 2.51–2.52 Å, Y–S 3.1 per nm² at 2.59 Å, Y–Ag 9.4 per nm² at 3.19–3.21 Å", "structure": {"cell_A": [[3.934, 0.0, 0.0], [0.0, 8.112, 0.0], [0.0, 0.0, 50.4]], "symbols": "S Cu Ag Ag Cu S S Cu Ag Ag Cu S S Cu Ag Ag Cu S S Cu Ag Ag Cu S S Cu Ag Ag Cu S S Cu Ag Ag Cu S S Cu Ag Ag Cu S Si Y Si Si Y Si Si Y Si Si Y Si Si Y Si Si Y Si Si Y Si Si Y Si", "substrate_atoms": 42, "positions_from_the_learned_potential_A": [[0.01, 6.08, 6.83], [1.98, 6.08, 7.88], [0.01, 4.11, 8.25], [0.01, 8.04, 8.25], [1.97, 2.01, 8.78], [0.0, 2.03, 9.53], [1.97, 6.08, 10.23], [0.01, 6.08, 11.31], [1.97, 4.08, 11.63], [1.97, 8.08, 11.65], [3.93, 2.02, 11.86], [1.97, 2.03, 12.95], [3.93, 6.08, 13.59], [1.97, 6.08, 14.67], [0.0, 4.06, 14.95], [0.0, 0.0, 14.95], [1.97, 2.03, 15.22], [0.0, 2.03, 16.31], [1.97, 6.08, 16.95], [0.0, 6.08, 18.03], [1.97, 4.06, 18.31], [1.97, 0.0, 18.31], [0.0, 2.03, 18.58], [1.97, 2.03, 19.67], [0.0, 6.08, 20.3], [1.97, 6.08, 21.39], [0.0, 4.06, 21.67], [0.0, 0.0, 21.67], [1.97, 2.03, 21.94], [0.0, 2.03, 23.03], [1.97, 6.08, 23.66], [3.93, 6.3, 24.82], [1.97, 4.24, 25.25], [1.97, 0.24, 24.57], [3.93, 2.14, 25.28], [1.96, 2.05, 26.31], [3.93, 6.89, 27.06], [1.96, 7.93, 27.32], [3.92, 5.8, 29.31], [3.93, 0.48, 29.17], [1.96, 2.29, 28.68], [3.93, 3.4, 28.59], [3.93, 5.35, 43.57], [1.96, 3.32, 42.5], [3.93, 5.35, 41.29], [3.93, 3.32, 40.09], [1.96, 5.35, 38.89], [3.92, 3.33, 37.8], [1.96, 3.33, 36.54], [3.92, 5.34, 35.47], [1.96, 3.29, 34.22], [1.96, 5.32, 33.11], [3.92, 3.22, 31.16], [1.96, 0.93, 30.66], [3.93, 1.29, 43.57], [1.96, 7.38, 42.5], [3.93, 1.29, 41.29], [3.93, 7.38, 40.09], [1.96, 1.3, 38.89], [3.92, 7.38, 37.8], [1.96, 7.38, 36.54], [3.92, 1.31, 35.42], [1.96, 7.41, 34.25], [1.96, 1.33, 32.94], [3.93, 7.33, 32.07], [1.95, 5.45, 30.85]], "relaxed_positions_A": [[0.01, 6.08, 6.83], [1.98, 6.08, 7.88], [0.01, 4.11, 8.25], [0.01, 8.04, 8.25], [1.97, 2.01, 8.78], [0.0, 2.03, 9.53], [1.97, 6.08, 10.23], [0.01, 6.08, 11.31], [1.97, 4.08, 11.63], [1.97, 8.08, 11.65], [3.93, 2.02, 11.86], [1.97, 2.03, 12.95], [3.93, 6.08, 13.59], [1.97, 6.08, 14.67], [0.0, 4.06, 14.95], [0.0, 0.0, 14.95], [1.97, 2.03, 15.22], [0.0, 2.03, 16.31], [1.97, 6.08, 16.95], [0.0, 6.08, 18.03], [1.97, 4.06, 18.31], [1.97, 0.0, 18.31], [0.0, 2.03, 18.58], [1.97, 2.03, 19.67], [0.0, 6.08, 20.3], [1.97, 6.08, 21.39], [0.0, 4.06, 21.67], [0.0, 0.0, 21.67], [1.97, 2.03, 21.94], [0.0, 2.03, 23.03], [1.97, 6.08, 23.66], [3.93, 6.3, 24.81], [1.97, 4.26, 25.29], [1.97, 0.27, 24.46], [3.93, 2.18, 25.28], [1.96, 2.03, 26.29], [3.93, 6.9, 27.06], [1.96, 7.95, 27.21], [3.93, 5.77, 29.3], [3.93, 0.45, 29.16], [1.96, 2.28, 28.68], [3.93, 3.37, 28.6], [3.93, 5.35, 43.58], [1.96, 3.32, 42.51], [3.93, 5.35, 41.3], [3.93, 3.32, 40.1], [1.96, 5.35, 38.9], [3.93, 3.32, 37.8], [1.96, 3.32, 36.55], [3.93, 5.34, 35.46], [1.96, 3.28, 34.25], [1.96, 5.3, 33.1], [3.93, 3.2, 31.19], [1.96, 0.91, 30.66], [3.93, 1.29, 43.58], [1.96, 7.38, 42.51], [3.93, 1.29, 41.3], [3.93, 7.38, 40.1], [1.96, 1.3, 38.9], [3.93, 7.38, 37.8], [1.96, 7.38, 36.55], [3.93, 1.31, 35.39], [1.96, 7.41, 34.26], [1.96, 1.33, 32.91], [3.93, 7.3, 32.11], [1.96, 5.43, 30.83]], "largest_force_eV_per_A": 0.015}, "notes_on_the_results": {"warnings": ["The Fermi level has reached r²SCAN's own valence band, whose carriers hold it back, so the barriers are less sure. The edges are read just behind the relaxed atoms.", "The joined cell has rearranged, moving an atom of Cu in AgCuS by 2.1 Å, and another search could end elsewhere.", "Alone, the slab of AgCuS has rearranged, moving an atom of Cu by 2.1 Å, much as in the joined cell. Its bare levels are that slab's, and the work is measured against it."]}, "run_times": ["structure search with the learned potential PET-MAD and D3 (66 atoms): 153 s on 16 vCPUs (AMD EPYC).", "r²SCAN+rVV10 potentials and edges of a bulk crystal in our DFT code (6 atoms): 9 s on 16 vCPUs (AMD EPYC).", "HSE06 band edges of a bulk crystal in our DFT code (6 atoms): 13 s on 16 vCPUs (AMD EPYC).", "r²SCAN+rVV10 relaxation of a slab in our DFT code, 3 runs (24 to 66 atoms): 36 to 289 s each on 16 vCPUs (Intel Xeon).", "r²SCAN+rVV10 single point of a slab in our DFT code, 3 runs (24 to 66 atoms): 18 to 316 s each on 16 vCPUs (Intel Xeon)."]}